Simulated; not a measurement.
{"formula": "Pt2ZrAl", "space_group": "P6_3/mmc", "property": "plasma frequency and Fermi velocity", "method": {"name": "r²SCAN", "program": "The DFT code and BoltzTraP2 26.3.1", "known_error": "In our tests on 28 metals, its plasma frequencies missed the measured ones by 13% in the median and were mostly too high, most of all in the magnets Fe and FeSn, at 1.7 and 2.6 times the measured."}, "notes": ["BoltzTraP2 interpolated the bands from 135 irreducible k-points. The sums over the Fermi surface are at 300 K, without spin–orbit coupling. The plasma frequency is Drude's, unscreened. All electrons are taken to have one mean free path λ, which isn't calculated. Correlations that make electrons heavier are left out."], "values": {"plasma_frequency_eV": 4.16, "rms_fermi_velocity_1e5_m_per_s": 4.37, "resistivity_times_mean_free_path_1e-16_ohm_m2": 14.2, "lowest_plasma_frequency_eV": 3.25, "highest_plasma_frequency_eV": 4.55, "resistivity_times_mean_free_path_along_best_axis_1e-16_ohm_m2": 12.2, "resistivity_times_mean_free_path_along_worst_axis_1e-16_ohm_m2": 20.7}, "structure": {"cell": {"a": 4.272, "c": 8.684}, "sites": [["Zr", "2c", "1/3", "2/3", 0.25], ["Pt", "4f", "1/3", "2/3", 0.587], ["Al", "2a", 0, 0, 0]], "relaxed_in": "r²SCAN", "starting_structure": "a guess, made by putting other elements into a known structure and scaling its cell"}, "ground_state": {"method": "r²SCAN", "program": "dft", "energy_above_hull_meV_per_atom": 0, "magnetic_order": "none"}, "notes_on_the_results": {"notes": ["The plasma frequency is 4.55 eV in the ab plane and 3.25 along c, with a root mean square of 4.16. On their own k-mesh, these sums have 0.60 states per eV and atom at the Fermi level.", "The resistivity times λ is 12.2 × 10⁻¹⁶ Ω m² in the ab plane and 20.7 along c, with a harmonic mean of 14.2."]}, "run_times": {"this_property": ["r²SCAN single point with band energies, 2 runs (8 atoms, 405 k-points): 20 s (bands at 135 k-points) and 23 s (bands at 64 k-points) on 4 vCPUs (AMD EPYC).", "r²SCAN single point with band energies (8 atoms, 405 k-points, bands at 320 k-points): 10 s on 16 vCPUs (AMD EPYC).", "BoltzTraP2, band interpolation and Boltzmann transport, 2 runs (8 atoms, 4 bands): 7 s (64 irreducible k-points) and 7 s (135 irreducible k-points) on 4 vCPUs (AMD EPYC).", "Together these used 6.5 vCPU-minutes."]}}